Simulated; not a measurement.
{"series": "Thermal ALD on CoSi(100) with Si3H8", "what_changes": "the metal's precursor", "about": "These values are gathered from the members' own records, and the series may have further members that aren't given here. A pair of members is compared in the methods that have both. The methods disagree on it if two put it in opposite orders, each by more than any stated margin, and it's otherwise too close to tell if one is within that margin. Signs are counted likewise. A percentage is null where the mean size is within the margin. Agreement between methods doesn't show that they're right.", "quantities": [{"quantity": "the lowest temperature at which the precursor by itself goes on depositing its metal, or a carbide, nitride, oxide or phosphide of it, in K", "methods_and_checks": ["Our own mean-field simulations of thermal ALD on one face of the film, every 25 °C from 50 to 650 °C, with rate constants from plane-wave DFT: rev-vdW-DF2's structures and vibrations, and each functional's single points. Doses are 10 Pa of the precursor for 2 s and 100 Pa of each co-reactant for 10 s. optB88-vdW is close kin to rev-vdW-DF2, and RPBE has no dispersion, which can give a molecule a false barrier to landing. The model has only the film's own surface and buries free carbon only where a quantity says so, so it can miss the decomposition that ends a real window. It assumes that by-products never return, so that an uphill cycle can run, that a dose of Si or B limits itself, and that just one layer of a compound film can react in a cycle, and mixes freely. It also assumes that H and a co-reactant's own species don't crowd the precursor's, though in DFT's layers they do. Many windows rest on that, so a note gives rev-vdW-DF2's value with shared crowding where it differs. Each cycle has its own list of steps, whose choice can change a carbon-bearing precursor's growth hundreds of times, and decide whether there is any. A full layer can jam, since a step's products need their whole size in it, which can give a false lack of growth. Growth can be very sensitive to those sizes: making one residue 7% smaller cut one cycle's a hundredfold, and giving fragments that differ only in H their own sizes, in place of one, moved some onsets by over 200 K, in several functionals alike. Growth counts as the film's where it's near its composition, the precursor doesn't go on depositing with its residues, and no one foreign solid stays favoured, with over one atom a nm² of its foreign elements on the face, through all the doses (in unlimited growth, the precursor's) of the last cycle, or of most of the last ones where they swing. One usually is after some dose, so a real film may be impure. Growth doesn't count as self-limited where a longer dose of the precursor, or of a co-reactant with Al or Zn, was found to raise the deposit steeply, to several layers. All four functionals put every checked deposition from a halide, a carbonyl or RuO4 too far uphill, by about half of its enthalpy's mean size, so a lack of growth, or etching, may be false even where they agree. This model missed our pass mark against published processes (70% of each outcome right, and temperatures within 50 K, better than guessing their median and 75% in order). So did an earlier version, whose cases guided its changes. It ran at its own doses, on flat faces, and is fitted to no case, but wasn't built blind to any. Growth counted, self-limited or not, at any temperature that the paper tried, unless one foreign solid stayed favoured. The figures are rev-vdW-DF2's. Its new cases are too few for a pass. Of 6 processes that grew the metal, it grew it in 3, but all of those are just old cases with one more dose. In 6 that grew an oxide or a nitride, it grew no metal, but nothing else either. For 7 precursors, its temperatures of decomposition were a mean 219 K from the published ones (42% of the absolute temperature; +162 K with its sign), or 120 K (23%; +40 K) if their carbon can become graphite, against 85 K for guessing their median. Many of the published ones are only upper bounds, and one is disputed. On the old cases, which are no test of the changes, it grew the metal in 19 of the 24 that did (RPBE in 4, and rev-vdW-DF2 in 2 if every adsorbate crowds every other), and wrongly in 3 of the 11 that didn't. It was off by 78 K (16%; +58 K) in 18 lowest reported temperatures of growth, against 47 K for guessing, and by 267 K (50%; +255 K) in 8 of decomposition, or 126 K (24%; +37 K) with graphite, against 86 K. Temperatures outside 50 to 650 °C count as those ends, and without graphite 9 of the 15 precursors didn't decompose below 650 °C. Most of the processes that grew the metal burn the ligands of Ru, Rh or Ir, and none confirms the model's growth from a chloride, or of a silicide or an aluminide. The model also missed our pass mark on published processes for Co, Cu, Ni, Pt, W and four nitrides, with no silicide or aluminide among them. They were listed beforehand, but the model was then changed after runs on closely related cycles, and a few weren't calculated. In rev-vdW-DF2 it grew the metal in 13 of 15 that did (7 if every adsorbate crowds every other, and 4 in RPBE), though two of those were only a Cu precursor's own decomposition. The count stayed at 13 until more of nitrogen's steps were added, which made it 14, but that came after these results had been seen, so the gain is no test. It grew the metal in just 2 of 12 more that had been set aside as poorer tests. It grew a conducting nitride in 2 of 10 that did, and only from 450 °C. Of 28 that gave an oxide, another nitride or nothing, it wrongly grew the conductor in 11 (4 with that crowding), and nothing in 14. With O₂ or O₃ as the only co-reactant, all 12 processes of Co, Cu, Ni and W really gave oxides, but it gave the metal in 7. It was off by a mean 122 K (23% of the absolute temperature; +89 K with its sign) in 11 lowest reported temperatures of growth, most of all on the nitrides, against 79 K for guessing their median. In 11 temperatures of decomposition, many only bounds and none on Cu or Ni, it was off by 264 K (51%; +264 K), or 135 K (26%; +84 K) with graphite, against 66 K. Those figures count as 650 °C the 2 that didn't grow below that, and the 7 that didn't decompose (1 with graphite)."], "members": [{"member": "Co(CH2CHCH2)(CO)3", "note": "Any metal from the precursor by itself grows at this compound face's rates, though it would soon cover the face, so such growth may be false. The precursor's carbon has no sink in the model's main runs, so any that stays shuts the face, and limits the growth by assumption. A lack of deposition by the precursor alone, or a window's upper end, is therefore no sign that it's stable. In the other limit, if its carbon can also become graphite with no barrier, which may be too easy, the precursor alone first goes on depositing at 200 °C in rev-vdW-DF2. Only bare C atoms and chains become graphite, so any other fragments can jam the face, and delay that by over 100 K.", "rev-vdW-DF2": 548.0, "optB88-vdW": 473.0, "RPBE": 548.0}, {"member": "Co(CO)3(NO)", "note": "Any metal from the precursor by itself grows at this compound face's rates, though it would soon cover the face, so such growth may be false. The precursor's carbon has no sink in the model's main runs, so any that stays shuts the face, and limits the growth by assumption. A lack of deposition by the precursor alone, or a window's upper end, is therefore no sign that it's stable. In the other limit, if its carbon can also become graphite with no barrier, which may be too easy, the precursor alone first goes on depositing at 200 °C in rev-vdW-DF2. Only bare C atoms and chains become graphite, so any other fragments can jam the face, and delay that by over 100 K. Near or below the simulated amounts of O*, DFT's layers rebuild the face or react, so their saturation is unsure, and a real face may go on reacting.", "rev-vdW-DF2": 473.0, "RPBE": 598.0}, {"member": "Co(Me-amd)2", "note": "Perhaps lower in rev-vdW-DF2, optB88-vdW and RPBE. With shared crowding, 348 K. Any metal from the precursor by itself grows at this compound face's rates, though it would soon cover the face, so such growth may be false. As the precursor lands, a ligand already lets go of much of its hold on the metal, so its binding includes that, and its first barriers aren't those of the whole molecule. Whether a search finds such a form is partly chance, and can make similar precursors' binding differ by over 2 eV. The precursor's carbon has no sink in the model's main runs, so any that stays shuts the face, and limits the growth by assumption. A lack of deposition by the precursor alone, or a window's upper end, is therefore no sign that it's stable. In the other limit, if its carbon can also become graphite with no barrier, which may be too easy, the precursor alone first goes on depositing at 50 °C in rev-vdW-DF2. Only bare C atoms and chains become graphite, so any other fragments can jam the face, and delay that by over 100 K. Each functional takes free Co(Me-amd)2 at its own lowest spin, with 1 unpaired electron in rev-vdW-DF2, but 3 in r²SCAN+rVV10. On the face they all began from rev-vdW-DF2's spin, so one that favours another may bind it too weakly, by up to several tenths of an eV.", "rev-vdW-DF2": 323.0, "optB88-vdW": 323.0, "RPBE": 323.0}, {"member": "Co(acac)2", "note": "No temperature can be given in r²SCAN+rVV10, optB88-vdW and RPBE. With shared crowding, 648 K. Any metal from the precursor by itself grows at this compound face's rates, though it would soon cover the face, so such growth may be false. The precursor's carbon has no sink in the model's main runs, so any that stays shuts the face, and limits the growth by assumption. A lack of deposition by the precursor alone, or a window's upper end, is therefore no sign that it's stable. In the other limit, if its carbon can also become graphite with no barrier, which may be too easy, the precursor alone still stops up to 650 °C in rev-vdW-DF2. Other residues, or fragments that don't reach bare C, can still shut the face, so that is no sign of stability either. Each functional takes free Co(acac)2 at its own lowest spin, with 1 unpaired electron in rev-vdW-DF2, but 3 in r²SCAN+rVV10. On the face they all began from rev-vdW-DF2's spin, so one that favours another may bind it too weakly, by up to several tenths of an eV.", "rev-vdW-DF2": 773.0}, {"member": "Co(acac)3", "note": "No temperature can be given in rev-vdW-DF2, r²SCAN+rVV10, optB88-vdW and RPBE. The precursor's carbon has no sink in the model's main runs, so any that stays shuts the face, and limits the growth by assumption. A lack of deposition by the precursor alone, or a window's upper end, is therefore no sign that it's stable. In the other limit, if its carbon can also become graphite with no barrier, which may be too easy, the precursor alone first goes on depositing at 325 °C in rev-vdW-DF2. Only bare C atoms and chains become graphite, so any other fragments can jam the face, and delay that by over 100 K."}, {"member": "Co(iPr-amd)2", "note": "No temperature can be given in r²SCAN+rVV10 and RPBE. Any metal from the precursor by itself grows at this compound face's rates, though it would soon cover the face, so such growth may be false. As the precursor lands, a ligand already lets go of much of its hold on the metal, so its binding includes that, and its first barriers aren't those of the whole molecule. Whether a search finds such a form is partly chance, and can make similar precursors' binding differ by over 2 eV. The precursor's carbon has no sink in the model's main runs, so any that stays shuts the face, and limits the growth by assumption. A lack of deposition by the precursor alone, or a window's upper end, is therefore no sign that it's stable. In the other limit, if its carbon can also become graphite with no barrier, which may be too easy, the precursor alone first goes on depositing at 100 °C in rev-vdW-DF2. Only bare C atoms and chains become graphite, so any other fragments can jam the face, and delay that by over 100 K. Each functional takes free Co(iPr-amd)2 at its own lowest spin, with 1 unpaired electron in rev-vdW-DF2, but 3 in r²SCAN+rVV10 and 3 in RPBE. On the face they all began from rev-vdW-DF2's spin, so one that favours another may bind it too weakly, by up to several tenths of an eV.", "rev-vdW-DF2": 373.0, "optB88-vdW": 598.0}, {"member": "Co(iPr-dad)2", "note": "No temperature can be given in rev-vdW-DF2, r²SCAN+rVV10, optB88-vdW and RPBE. With shared crowding, 898 K. At 525 to 550 °C in optB88-vdW the deposit rises in step with the precursor's dose, though the precursor alone deposits almost nothing. That run has only the shared steps, and may crowd the precursor's own O, N or Si differently, so either result may be false. The precursor's carbon has no sink in the model's main runs, so any that stays shuts the face, and limits the growth by assumption. A lack of deposition by the precursor alone, or a window's upper end, is therefore no sign that it's stable. In the other limit, if its carbon can also become graphite with no barrier, which may be too easy, the precursor alone first goes on depositing at 275 °C in rev-vdW-DF2. Only bare C atoms and chains become graphite, so any other fragments can jam the face, and delay that by over 100 K."}, {"member": "Co(tmeda)Cl2", "note": "No temperature can be given in r²SCAN+rVV10 and RPBE. Any metal from the precursor by itself grows at this compound face's rates, though it would soon cover the face, so such growth may be false. As the precursor lands, a ligand already lets go of much of its hold on the metal, so its binding includes that, and its first barriers aren't those of the whole molecule. Whether a search finds such a form is partly chance, and can make similar precursors' binding differ by over 2 eV. The precursor's carbon has no sink in the model's main runs, so any that stays shuts the face, and limits the growth by assumption. A lack of deposition by the precursor alone, or a window's upper end, is therefore no sign that it's stable. In the other limit, if its carbon can also become graphite with no barrier, which may be too easy, the precursor alone first goes on depositing at 525 °C in rev-vdW-DF2. Only bare C atoms and chains become graphite, so any other fragments can jam the face, and delay that by over 100 K.", "rev-vdW-DF2": 798.0, "optB88-vdW": 823.0}, {"member": "Co2(CO)8", "note": "Perhaps lower in RPBE. Any metal from the precursor by itself grows at this compound face's rates, though it would soon cover the face, so such growth may be false. The precursor's carbon has no sink in the model's main runs, so any that stays shuts the face, and limits the growth by assumption. A lack of deposition by the precursor alone, or a window's upper end, is therefore no sign that it's stable. In the other limit, if its carbon can also become graphite with no barrier, which may be too easy, the precursor alone first goes on depositing at 125 °C in rev-vdW-DF2. Only bare C atoms and chains become graphite, so any other fragments can jam the face, and delay that by over 100 K.", "rev-vdW-DF2": 398.0, "optB88-vdW": 398.0, "RPBE": 323.0}, {"member": "CoCl2", "note": "None up to 923 K in r²SCAN+rVV10 and RPBE. For this halide the functionals may err downhill. rev-vdW-DF2's enthalpy of 1/2 [CoCl2]2(g) → Co(s) + Cl2(g) at 25 °C is 0.99 eV, 40% under ωB97M-V's 1.66 (which uses the metal's measured sublimation), and optB88-vdW's is near it. So their growth, above all by the precursor alone, may be false or begin too cold. Any metal from the precursor by itself grows at this compound face's rates, though it would soon cover the face, so such growth may be false. In rev-vdW-DF2 CoCl2's dose is over 10,000 times its vapour pressure at 50 to 225 °C, so it would probably just condense there. The model doesn't let it, so any growth there may be false.", "optB88-vdW": 648.0}, {"member": "CoCp(CO)2", "note": "No temperature can be given in r²SCAN+rVV10 and RPBE. With shared crowding, 748 K. Any metal from the precursor by itself grows at this compound face's rates, though it would soon cover the face, so such growth may be false. The precursor's carbon has no sink in the model's main runs, so any that stays shuts the face, and limits the growth by assumption. A lack of deposition by the precursor alone, or a window's upper end, is therefore no sign that it's stable. In the other limit, if its carbon can also become graphite with no barrier, which may be too easy, the precursor alone first goes on depositing at 425 °C in rev-vdW-DF2. Only bare C atoms and chains become graphite, so any other fragments can jam the face, and delay that by over 100 K.", "rev-vdW-DF2": 848.0, "optB88-vdW": 748.0}, {"member": "CoCp2", "note": "No temperature can be given in rev-vdW-DF2, r²SCAN+rVV10 and RPBE. With shared crowding, 723 K. Any metal from the precursor by itself grows at this compound face's rates, though it would soon cover the face, so such growth may be false. The precursor's carbon has no sink in the model's main runs, so any that stays shuts the face, and limits the growth by assumption. A lack of deposition by the precursor alone, or a window's upper end, is therefore no sign that it's stable. In the other limit, if its carbon can also become graphite with no barrier, which may be too easy, the precursor alone first goes on depositing at 400 °C in rev-vdW-DF2. Only bare C atoms and chains become graphite, so any other fragments can jam the face, and delay that by over 100 K.", "optB88-vdW": 798.0}, {"member": "CoH(PF3)4", "note": "None up to 923 K in RPBE. With shared crowding, 873 K. Any metal from the precursor by itself grows at this compound face's rates, though it would soon cover the face, so such growth may be false.", "rev-vdW-DF2": 823.0, "optB88-vdW": 748.0}]}, {"quantity": "the lowest temperature at which one dose of the precursor by itself leaves a C atom a nm² in broken ligands, in K", "methods_and_checks": ["Our own mean-field simulations of thermal ALD on one face of the film, every 25 °C from 50 to 650 °C, with rate constants from plane-wave DFT: rev-vdW-DF2's structures and vibrations, and each functional's single points. Doses are 10 Pa of the precursor for 2 s and 100 Pa of each co-reactant for 10 s. optB88-vdW is close kin to rev-vdW-DF2, and RPBE has no dispersion, which can give a molecule a false barrier to landing. The model has only the film's own surface and buries free carbon only where a quantity says so, so it can miss the decomposition that ends a real window. It assumes that by-products never return, so that an uphill cycle can run, that a dose of Si or B limits itself, and that just one layer of a compound film can react in a cycle, and mixes freely. It also assumes that H and a co-reactant's own species don't crowd the precursor's, though in DFT's layers they do. Many windows rest on that, so a note gives rev-vdW-DF2's value with shared crowding where it differs. Each cycle has its own list of steps, whose choice can change a carbon-bearing precursor's growth hundreds of times, and decide whether there is any. A full layer can jam, since a step's products need their whole size in it, which can give a false lack of growth. Growth can be very sensitive to those sizes: making one residue 7% smaller cut one cycle's a hundredfold, and giving fragments that differ only in H their own sizes, in place of one, moved some onsets by over 200 K, in several functionals alike. Growth counts as the film's where it's near its composition, the precursor doesn't go on depositing with its residues, and no one foreign solid stays favoured, with over one atom a nm² of its foreign elements on the face, through all the doses (in unlimited growth, the precursor's) of the last cycle, or of most of the last ones where they swing. One usually is after some dose, so a real film may be impure. Growth doesn't count as self-limited where a longer dose of the precursor, or of a co-reactant with Al or Zn, was found to raise the deposit steeply, to several layers. All four functionals put every checked deposition from a halide, a carbonyl or RuO4 too far uphill, by about half of its enthalpy's mean size, so a lack of growth, or etching, may be false even where they agree. This model missed our pass mark against published processes (70% of each outcome right, and temperatures within 50 K, better than guessing their median and 75% in order). So did an earlier version, whose cases guided its changes. It ran at its own doses, on flat faces, and is fitted to no case, but wasn't built blind to any. Growth counted, self-limited or not, at any temperature that the paper tried, unless one foreign solid stayed favoured. The figures are rev-vdW-DF2's. Its new cases are too few for a pass. Of 6 processes that grew the metal, it grew it in 3, but all of those are just old cases with one more dose. In 6 that grew an oxide or a nitride, it grew no metal, but nothing else either. For 7 precursors, its temperatures of decomposition were a mean 219 K from the published ones (42% of the absolute temperature; +162 K with its sign), or 120 K (23%; +40 K) if their carbon can become graphite, against 85 K for guessing their median. Many of the published ones are only upper bounds, and one is disputed. On the old cases, which are no test of the changes, it grew the metal in 19 of the 24 that did (RPBE in 4, and rev-vdW-DF2 in 2 if every adsorbate crowds every other), and wrongly in 3 of the 11 that didn't. It was off by 78 K (16%; +58 K) in 18 lowest reported temperatures of growth, against 47 K for guessing, and by 267 K (50%; +255 K) in 8 of decomposition, or 126 K (24%; +37 K) with graphite, against 86 K. Temperatures outside 50 to 650 °C count as those ends, and without graphite 9 of the 15 precursors didn't decompose below 650 °C. Most of the processes that grew the metal burn the ligands of Ru, Rh or Ir, and none confirms the model's growth from a chloride, or of a silicide or an aluminide. The model also missed our pass mark on published processes for Co, Cu, Ni, Pt, W and four nitrides, with no silicide or aluminide among them. They were listed beforehand, but the model was then changed after runs on closely related cycles, and a few weren't calculated. In rev-vdW-DF2 it grew the metal in 13 of 15 that did (7 if every adsorbate crowds every other, and 4 in RPBE), though two of those were only a Cu precursor's own decomposition. The count stayed at 13 until more of nitrogen's steps were added, which made it 14, but that came after these results had been seen, so the gain is no test. It grew the metal in just 2 of 12 more that had been set aside as poorer tests. It grew a conducting nitride in 2 of 10 that did, and only from 450 °C. Of 28 that gave an oxide, another nitride or nothing, it wrongly grew the conductor in 11 (4 with that crowding), and nothing in 14. With O₂ or O₃ as the only co-reactant, all 12 processes of Co, Cu, Ni and W really gave oxides, but it gave the metal in 7. It was off by a mean 122 K (23% of the absolute temperature; +89 K with its sign) in 11 lowest reported temperatures of growth, most of all on the nitrides, against 79 K for guessing their median. In 11 temperatures of decomposition, many only bounds and none on Cu or Ni, it was off by 264 K (51%; +264 K), or 135 K (26%; +84 K) with graphite, against 66 K. Those figures count as 650 °C the 2 that didn't grow below that, and the 7 that didn't decompose (1 with graphite)."], "members": [{"member": "Co(CH2CHCH2)(CO)3", "note": "Any metal from the precursor by itself grows at this compound face's rates, though it would soon cover the face, so such growth may be false. The precursor's carbon has no sink in the model's main runs, so any that stays shuts the face, and limits the growth by assumption. A lack of deposition by the precursor alone, or a window's upper end, is therefore no sign that it's stable. In the other limit, if its carbon can also become graphite with no barrier, which may be too easy, the precursor alone first goes on depositing at 200 °C in rev-vdW-DF2. Only bare C atoms and chains become graphite, so any other fragments can jam the face, and delay that by over 100 K.", "rev-vdW-DF2": 398.0, "r²SCAN+rVV10": 423.0, "optB88-vdW": 398.0, "RPBE": 398.0}, {"member": "Co(CO)3(NO)", "note": "None up to 923 K in rev-vdW-DF2, r²SCAN+rVV10, optB88-vdW and RPBE. Any metal from the precursor by itself grows at this compound face's rates, though it would soon cover the face, so such growth may be false. The precursor's carbon has no sink in the model's main runs, so any that stays shuts the face, and limits the growth by assumption. A lack of deposition by the precursor alone, or a window's upper end, is therefore no sign that it's stable. In the other limit, if its carbon can also become graphite with no barrier, which may be too easy, the precursor alone first goes on depositing at 200 °C in rev-vdW-DF2. Only bare C atoms and chains become graphite, so any other fragments can jam the face, and delay that by over 100 K. Near or below the simulated amounts of O*, DFT's layers rebuild the face or react, so their saturation is unsure, and a real face may go on reacting."}, {"member": "Co(Me-amd)2", "note": "Perhaps lower in rev-vdW-DF2, r²SCAN+rVV10 and optB88-vdW. Any metal from the precursor by itself grows at this compound face's rates, though it would soon cover the face, so such growth may be false. As the precursor lands, a ligand already lets go of much of its hold on the metal, so its binding includes that, and its first barriers aren't those of the whole molecule. Whether a search finds such a form is partly chance, and can make similar precursors' binding differ by over 2 eV. The precursor's carbon has no sink in the model's main runs, so any that stays shuts the face, and limits the growth by assumption. A lack of deposition by the precursor alone, or a window's upper end, is therefore no sign that it's stable. In the other limit, if its carbon can also become graphite with no barrier, which may be too easy, the precursor alone first goes on depositing at 50 °C in rev-vdW-DF2. Only bare C atoms and chains become graphite, so any other fragments can jam the face, and delay that by over 100 K. Each functional takes free Co(Me-amd)2 at its own lowest spin, with 1 unpaired electron in rev-vdW-DF2, but 3 in r²SCAN+rVV10. On the face they all began from rev-vdW-DF2's spin, so one that favours another may bind it too weakly, by up to several tenths of an eV.", "rev-vdW-DF2": 323.0, "r²SCAN+rVV10": 323.0, "optB88-vdW": 323.0, "RPBE": 348.0}, {"member": "Co(acac)2", "note": "None up to 923 K in RPBE. Perhaps lower in rev-vdW-DF2, r²SCAN+rVV10 and optB88-vdW. Any metal from the precursor by itself grows at this compound face's rates, though it would soon cover the face, so such growth may be false. The precursor's carbon has no sink in the model's main runs, so any that stays shuts the face, and limits the growth by assumption. A lack of deposition by the precursor alone, or a window's upper end, is therefore no sign that it's stable. In the other limit, if its carbon can also become graphite with no barrier, which may be too easy, the precursor alone still stops up to 650 °C in rev-vdW-DF2. Other residues, or fragments that don't reach bare C, can still shut the face, so that is no sign of stability either. Each functional takes free Co(acac)2 at its own lowest spin, with 1 unpaired electron in rev-vdW-DF2, but 3 in r²SCAN+rVV10. On the face they all began from rev-vdW-DF2's spin, so one that favours another may bind it too weakly, by up to several tenths of an eV.", "rev-vdW-DF2": 323.0, "r²SCAN+rVV10": 323.0, "optB88-vdW": 323.0}, {"member": "Co(acac)3", "note": "None up to 923 K in RPBE. Perhaps lower in rev-vdW-DF2, r²SCAN+rVV10 and optB88-vdW. The precursor's carbon has no sink in the model's main runs, so any that stays shuts the face, and limits the growth by assumption. A lack of deposition by the precursor alone, or a window's upper end, is therefore no sign that it's stable. In the other limit, if its carbon can also become graphite with no barrier, which may be too easy, the precursor alone first goes on depositing at 325 °C in rev-vdW-DF2. Only bare C atoms and chains become graphite, so any other fragments can jam the face, and delay that by over 100 K.", "rev-vdW-DF2": 323.0, "r²SCAN+rVV10": 323.0, "optB88-vdW": 323.0}, {"member": "Co(iPr-amd)2", "note": "None up to 923 K in RPBE. Perhaps lower in rev-vdW-DF2, r²SCAN+rVV10 and optB88-vdW. Any metal from the precursor by itself grows at this compound face's rates, though it would soon cover the face, so such growth may be false. As the precursor lands, a ligand already lets go of much of its hold on the metal, so its binding includes that, and its first barriers aren't those of the whole molecule. Whether a search finds such a form is partly chance, and can make similar precursors' binding differ by over 2 eV. The precursor's carbon has no sink in the model's main runs, so any that stays shuts the face, and limits the growth by assumption. A lack of deposition by the precursor alone, or a window's upper end, is therefore no sign that it's stable. In the other limit, if its carbon can also become graphite with no barrier, which may be too easy, the precursor alone first goes on depositing at 100 °C in rev-vdW-DF2. Only bare C atoms and chains become graphite, so any other fragments can jam the face, and delay that by over 100 K. Each functional takes free Co(iPr-amd)2 at its own lowest spin, with 1 unpaired electron in rev-vdW-DF2, but 3 in r²SCAN+rVV10 and 3 in RPBE. On the face they all began from rev-vdW-DF2's spin, so one that favours another may bind it too weakly, by up to several tenths of an eV.", "rev-vdW-DF2": 323.0, "r²SCAN+rVV10": 323.0, "optB88-vdW": 323.0}, {"member": "Co(iPr-dad)2", "note": "None up to 923 K in RPBE. Perhaps lower in rev-vdW-DF2, r²SCAN+rVV10 and optB88-vdW. At 525 to 550 °C in optB88-vdW the deposit rises in step with the precursor's dose, though the precursor alone deposits almost nothing. That run has only the shared steps, and may crowd the precursor's own O, N or Si differently, so either result may be false. The precursor's carbon has no sink in the model's main runs, so any that stays shuts the face, and limits the growth by assumption. A lack of deposition by the precursor alone, or a window's upper end, is therefore no sign that it's stable. In the other limit, if its carbon can also become graphite with no barrier, which may be too easy, the precursor alone first goes on depositing at 275 °C in rev-vdW-DF2. Only bare C atoms and chains become graphite, so any other fragments can jam the face, and delay that by over 100 K.", "rev-vdW-DF2": 323.0, "r²SCAN+rVV10": 323.0, "optB88-vdW": 323.0}, {"member": "Co(tmeda)Cl2", "note": "None up to 923 K in RPBE. Any metal from the precursor by itself grows at this compound face's rates, though it would soon cover the face, so such growth may be false. As the precursor lands, a ligand already lets go of much of its hold on the metal, so its binding includes that, and its first barriers aren't those of the whole molecule. Whether a search finds such a form is partly chance, and can make similar precursors' binding differ by over 2 eV. The precursor's carbon has no sink in the model's main runs, so any that stays shuts the face, and limits the growth by assumption. A lack of deposition by the precursor alone, or a window's upper end, is therefore no sign that it's stable. In the other limit, if its carbon can also become graphite with no barrier, which may be too easy, the precursor alone first goes on depositing at 525 °C in rev-vdW-DF2. Only bare C atoms and chains become graphite, so any other fragments can jam the face, and delay that by over 100 K.", "rev-vdW-DF2": 423.0, "optB88-vdW": 473.0}, {"member": "Co2(CO)8", "note": "None up to 923 K in rev-vdW-DF2, r²SCAN+rVV10, optB88-vdW and RPBE. Any metal from the precursor by itself grows at this compound face's rates, though it would soon cover the face, so such growth may be false. The precursor's carbon has no sink in the model's main runs, so any that stays shuts the face, and limits the growth by assumption. A lack of deposition by the precursor alone, or a window's upper end, is therefore no sign that it's stable. In the other limit, if its carbon can also become graphite with no barrier, which may be too easy, the precursor alone first goes on depositing at 125 °C in rev-vdW-DF2. Only bare C atoms and chains become graphite, so any other fragments can jam the face, and delay that by over 100 K."}, {"member": "CoCp(CO)2", "note": "Perhaps lower in rev-vdW-DF2, r²SCAN+rVV10, optB88-vdW and RPBE. Any metal from the precursor by itself grows at this compound face's rates, though it would soon cover the face, so such growth may be false. The precursor's carbon has no sink in the model's main runs, so any that stays shuts the face, and limits the growth by assumption. A lack of deposition by the precursor alone, or a window's upper end, is therefore no sign that it's stable. In the other limit, if its carbon can also become graphite with no barrier, which may be too easy, the precursor alone first goes on depositing at 425 °C in rev-vdW-DF2. Only bare C atoms and chains become graphite, so any other fragments can jam the face, and delay that by over 100 K.", "rev-vdW-DF2": 323.0, "r²SCAN+rVV10": 323.0, "optB88-vdW": 323.0, "RPBE": 323.0}, {"member": "CoCp2", "note": "Perhaps lower in rev-vdW-DF2, r²SCAN+rVV10 and optB88-vdW. Any metal from the precursor by itself grows at this compound face's rates, though it would soon cover the face, so such growth may be false. The precursor's carbon has no sink in the model's main runs, so any that stays shuts the face, and limits the growth by assumption. A lack of deposition by the precursor alone, or a window's upper end, is therefore no sign that it's stable. In the other limit, if its carbon can also become graphite with no barrier, which may be too easy, the precursor alone first goes on depositing at 400 °C in rev-vdW-DF2. Only bare C atoms and chains become graphite, so any other fragments can jam the face, and delay that by over 100 K.", "rev-vdW-DF2": 323.0, "r²SCAN+rVV10": 323.0, "optB88-vdW": 323.0, "RPBE": 848.0}]}, {"quantity": "the lowest temperature at which the precursor by itself goes on depositing if its carbon can also become graphite with no barrier, in K", "methods_and_checks": ["Our own mean-field simulations of thermal ALD on one face of the film, every 25 °C from 50 to 650 °C, with rate constants from plane-wave DFT: rev-vdW-DF2's structures and vibrations, and each functional's single points. Doses are 10 Pa of the precursor for 2 s and 100 Pa of each co-reactant for 10 s. optB88-vdW is close kin to rev-vdW-DF2, and RPBE has no dispersion, which can give a molecule a false barrier to landing. The model has only the film's own surface and buries free carbon only where a quantity says so, so it can miss the decomposition that ends a real window. It assumes that by-products never return, so that an uphill cycle can run, that a dose of Si or B limits itself, and that just one layer of a compound film can react in a cycle, and mixes freely. It also assumes that H and a co-reactant's own species don't crowd the precursor's, though in DFT's layers they do. Many windows rest on that, so a note gives rev-vdW-DF2's value with shared crowding where it differs. Each cycle has its own list of steps, whose choice can change a carbon-bearing precursor's growth hundreds of times, and decide whether there is any. A full layer can jam, since a step's products need their whole size in it, which can give a false lack of growth. Growth can be very sensitive to those sizes: making one residue 7% smaller cut one cycle's a hundredfold, and giving fragments that differ only in H their own sizes, in place of one, moved some onsets by over 200 K, in several functionals alike. Growth counts as the film's where it's near its composition, the precursor doesn't go on depositing with its residues, and no one foreign solid stays favoured, with over one atom a nm² of its foreign elements on the face, through all the doses (in unlimited growth, the precursor's) of the last cycle, or of most of the last ones where they swing. One usually is after some dose, so a real film may be impure. Growth doesn't count as self-limited where a longer dose of the precursor, or of a co-reactant with Al or Zn, was found to raise the deposit steeply, to several layers. All four functionals put every checked deposition from a halide, a carbonyl or RuO4 too far uphill, by about half of its enthalpy's mean size, so a lack of growth, or etching, may be false even where they agree. This model missed our pass mark against published processes (70% of each outcome right, and temperatures within 50 K, better than guessing their median and 75% in order). So did an earlier version, whose cases guided its changes. It ran at its own doses, on flat faces, and is fitted to no case, but wasn't built blind to any. Growth counted, self-limited or not, at any temperature that the paper tried, unless one foreign solid stayed favoured. The figures are rev-vdW-DF2's. Its new cases are too few for a pass. Of 6 processes that grew the metal, it grew it in 3, but all of those are just old cases with one more dose. In 6 that grew an oxide or a nitride, it grew no metal, but nothing else either. For 7 precursors, its temperatures of decomposition were a mean 219 K from the published ones (42% of the absolute temperature; +162 K with its sign), or 120 K (23%; +40 K) if their carbon can become graphite, against 85 K for guessing their median. Many of the published ones are only upper bounds, and one is disputed. On the old cases, which are no test of the changes, it grew the metal in 19 of the 24 that did (RPBE in 4, and rev-vdW-DF2 in 2 if every adsorbate crowds every other), and wrongly in 3 of the 11 that didn't. It was off by 78 K (16%; +58 K) in 18 lowest reported temperatures of growth, against 47 K for guessing, and by 267 K (50%; +255 K) in 8 of decomposition, or 126 K (24%; +37 K) with graphite, against 86 K. Temperatures outside 50 to 650 °C count as those ends, and without graphite 9 of the 15 precursors didn't decompose below 650 °C. Most of the processes that grew the metal burn the ligands of Ru, Rh or Ir, and none confirms the model's growth from a chloride, or of a silicide or an aluminide. The model also missed our pass mark on published processes for Co, Cu, Ni, Pt, W and four nitrides, with no silicide or aluminide among them. They were listed beforehand, but the model was then changed after runs on closely related cycles, and a few weren't calculated. In rev-vdW-DF2 it grew the metal in 13 of 15 that did (7 if every adsorbate crowds every other, and 4 in RPBE), though two of those were only a Cu precursor's own decomposition. The count stayed at 13 until more of nitrogen's steps were added, which made it 14, but that came after these results had been seen, so the gain is no test. It grew the metal in just 2 of 12 more that had been set aside as poorer tests. It grew a conducting nitride in 2 of 10 that did, and only from 450 °C. Of 28 that gave an oxide, another nitride or nothing, it wrongly grew the conductor in 11 (4 with that crowding), and nothing in 14. With O₂ or O₃ as the only co-reactant, all 12 processes of Co, Cu, Ni and W really gave oxides, but it gave the metal in 7. It was off by a mean 122 K (23% of the absolute temperature; +89 K with its sign) in 11 lowest reported temperatures of growth, most of all on the nitrides, against 79 K for guessing their median. In 11 temperatures of decomposition, many only bounds and none on Cu or Ni, it was off by 264 K (51%; +264 K), or 135 K (26%; +84 K) with graphite, against 66 K. Those figures count as 650 °C the 2 that didn't grow below that, and the 7 that didn't decompose (1 with graphite)."], "members": [{"member": "Co(CH2CHCH2)(CO)3", "note": "Any metal from the precursor by itself grows at this compound face's rates, though it would soon cover the face, so such growth may be false. The precursor's carbon has no sink in the model's main runs, so any that stays shuts the face, and limits the growth by assumption. A lack of deposition by the precursor alone, or a window's upper end, is therefore no sign that it's stable. In the other limit, if its carbon can also become graphite with no barrier, which may be too easy, the precursor alone first goes on depositing at 200 °C in rev-vdW-DF2. Only bare C atoms and chains become graphite, so any other fragments can jam the face, and delay that by over 100 K.", "rev-vdW-DF2": 473.0, "optB88-vdW": 473.0, "RPBE": 523.0}, {"member": "Co(CO)3(NO)", "note": "Any metal from the precursor by itself grows at this compound face's rates, though it would soon cover the face, so such growth may be false. The precursor's carbon has no sink in the model's main runs, so any that stays shuts the face, and limits the growth by assumption. A lack of deposition by the precursor alone, or a window's upper end, is therefore no sign that it's stable. In the other limit, if its carbon can also become graphite with no barrier, which may be too easy, the precursor alone first goes on depositing at 200 °C in rev-vdW-DF2. Only bare C atoms and chains become graphite, so any other fragments can jam the face, and delay that by over 100 K. Near or below the simulated amounts of O*, DFT's layers rebuild the face or react, so their saturation is unsure, and a real face may go on reacting.", "rev-vdW-DF2": 473.0, "r²SCAN+rVV10": 473.0, "RPBE": 598.0}, {"member": "Co(Me-amd)2", "note": "Perhaps lower in rev-vdW-DF2, optB88-vdW and RPBE. With shared crowding, 348 K. Any metal from the precursor by itself grows at this compound face's rates, though it would soon cover the face, so such growth may be false. As the precursor lands, a ligand already lets go of much of its hold on the metal, so its binding includes that, and its first barriers aren't those of the whole molecule. Whether a search finds such a form is partly chance, and can make similar precursors' binding differ by over 2 eV. The precursor's carbon has no sink in the model's main runs, so any that stays shuts the face, and limits the growth by assumption. A lack of deposition by the precursor alone, or a window's upper end, is therefore no sign that it's stable. In the other limit, if its carbon can also become graphite with no barrier, which may be too easy, the precursor alone first goes on depositing at 50 °C in rev-vdW-DF2. Only bare C atoms and chains become graphite, so any other fragments can jam the face, and delay that by over 100 K. Each functional takes free Co(Me-amd)2 at its own lowest spin, with 1 unpaired electron in rev-vdW-DF2, but 3 in r²SCAN+rVV10. On the face they all began from rev-vdW-DF2's spin, so one that favours another may bind it too weakly, by up to several tenths of an eV.", "rev-vdW-DF2": 323.0, "r²SCAN+rVV10": 423.0, "optB88-vdW": 323.0, "RPBE": 323.0}, {"member": "Co(acac)2", "note": "No temperature can be given in rev-vdW-DF2, r²SCAN+rVV10, optB88-vdW and RPBE. With shared crowding, 598 K. Any metal from the precursor by itself grows at this compound face's rates, though it would soon cover the face, so such growth may be false. The precursor's carbon has no sink in the model's main runs, so any that stays shuts the face, and limits the growth by assumption. A lack of deposition by the precursor alone, or a window's upper end, is therefore no sign that it's stable. In the other limit, if its carbon can also become graphite with no barrier, which may be too easy, the precursor alone still stops up to 650 °C in rev-vdW-DF2. Other residues, or fragments that don't reach bare C, can still shut the face, so that is no sign of stability either. Each functional takes free Co(acac)2 at its own lowest spin, with 1 unpaired electron in rev-vdW-DF2, but 3 in r²SCAN+rVV10. On the face they all began from rev-vdW-DF2's spin, so one that favours another may bind it too weakly, by up to several tenths of an eV."}, {"member": "Co(acac)3", "note": "No temperature can be given in RPBE. The precursor's carbon has no sink in the model's main runs, so any that stays shuts the face, and limits the growth by assumption. A lack of deposition by the precursor alone, or a window's upper end, is therefore no sign that it's stable. In the other limit, if its carbon can also become graphite with no barrier, which may be too easy, the precursor alone first goes on depositing at 325 °C in rev-vdW-DF2. Only bare C atoms and chains become graphite, so any other fragments can jam the face, and delay that by over 100 K.", "rev-vdW-DF2": 598.0, "r²SCAN+rVV10": 923.0, "optB88-vdW": 923.0}, {"member": "Co(iPr-amd)2", "note": "No temperature can be given in RPBE. Any metal from the precursor by itself grows at this compound face's rates, though it would soon cover the face, so such growth may be false. As the precursor lands, a ligand already lets go of much of its hold on the metal, so its binding includes that, and its first barriers aren't those of the whole molecule. Whether a search finds such a form is partly chance, and can make similar precursors' binding differ by over 2 eV. The precursor's carbon has no sink in the model's main runs, so any that stays shuts the face, and limits the growth by assumption. A lack of deposition by the precursor alone, or a window's upper end, is therefore no sign that it's stable. In the other limit, if its carbon can also become graphite with no barrier, which may be too easy, the precursor alone first goes on depositing at 100 °C in rev-vdW-DF2. Only bare C atoms and chains become graphite, so any other fragments can jam the face, and delay that by over 100 K. Each functional takes free Co(iPr-amd)2 at its own lowest spin, with 1 unpaired electron in rev-vdW-DF2, but 3 in r²SCAN+rVV10 and 3 in RPBE. On the face they all began from rev-vdW-DF2's spin, so one that favours another may bind it too weakly, by up to several tenths of an eV.", "rev-vdW-DF2": 373.0, "optB88-vdW": 598.0}, {"member": "Co(iPr-dad)2", "note": "No temperature can be given in RPBE. At 525 to 550 °C in optB88-vdW the deposit rises in step with the precursor's dose, though the precursor alone deposits almost nothing. That run has only the shared steps, and may crowd the precursor's own O, N or Si differently, so either result may be false. The precursor's carbon has no sink in the model's main runs, so any that stays shuts the face, and limits the growth by assumption. A lack of deposition by the precursor alone, or a window's upper end, is therefore no sign that it's stable. In the other limit, if its carbon can also become graphite with no barrier, which may be too easy, the precursor alone first goes on depositing at 275 °C in rev-vdW-DF2. Only bare C atoms and chains become graphite, so any other fragments can jam the face, and delay that by over 100 K.", "rev-vdW-DF2": 548.0, "r²SCAN+rVV10": 573.0, "optB88-vdW": 573.0}, {"member": "Co(tmeda)Cl2", "note": "Any metal from the precursor by itself grows at this compound face's rates, though it would soon cover the face, so such growth may be false. As the precursor lands, a ligand already lets go of much of its hold on the metal, so its binding includes that, and its first barriers aren't those of the whole molecule. Whether a search finds such a form is partly chance, and can make similar precursors' binding differ by over 2 eV. The precursor's carbon has no sink in the model's main runs, so any that stays shuts the face, and limits the growth by assumption. A lack of deposition by the precursor alone, or a window's upper end, is therefore no sign that it's stable. In the other limit, if its carbon can also become graphite with no barrier, which may be too easy, the precursor alone first goes on depositing at 525 °C in rev-vdW-DF2. Only bare C atoms and chains become graphite, so any other fragments can jam the face, and delay that by over 100 K.", "rev-vdW-DF2": 798.0, "r²SCAN+rVV10": 773.0, "optB88-vdW": 823.0, "RPBE": 873.0}, {"member": "Co2(CO)8", "note": "Perhaps lower in RPBE. Any metal from the precursor by itself grows at this compound face's rates, though it would soon cover the face, so such growth may be false. The precursor's carbon has no sink in the model's main runs, so any that stays shuts the face, and limits the growth by assumption. A lack of deposition by the precursor alone, or a window's upper end, is therefore no sign that it's stable. In the other limit, if its carbon can also become graphite with no barrier, which may be too easy, the precursor alone first goes on depositing at 125 °C in rev-vdW-DF2. Only bare C atoms and chains become graphite, so any other fragments can jam the face, and delay that by over 100 K.", "rev-vdW-DF2": 398.0, "r²SCAN+rVV10": 398.0, "optB88-vdW": 398.0, "RPBE": 323.0}, {"member": "CoCp(CO)2", "note": "Any metal from the precursor by itself grows at this compound face's rates, though it would soon cover the face, so such growth may be false. The precursor's carbon has no sink in the model's main runs, so any that stays shuts the face, and limits the growth by assumption. A lack of deposition by the precursor alone, or a window's upper end, is therefore no sign that it's stable. In the other limit, if its carbon can also become graphite with no barrier, which may be too easy, the precursor alone first goes on depositing at 425 °C in rev-vdW-DF2. Only bare C atoms and chains become graphite, so any other fragments can jam the face, and delay that by over 100 K.", "rev-vdW-DF2": 698.0, "r²SCAN+rVV10": 723.0, "optB88-vdW": 673.0, "RPBE": 598.0}, {"member": "CoCp2", "note": "With shared crowding, 648 K. Any metal from the precursor by itself grows at this compound face's rates, though it would soon cover the face, so such growth may be false. The precursor's carbon has no sink in the model's main runs, so any that stays shuts the face, and limits the growth by assumption. A lack of deposition by the precursor alone, or a window's upper end, is therefore no sign that it's stable. In the other limit, if its carbon can also become graphite with no barrier, which may be too easy, the precursor alone first goes on depositing at 400 °C in rev-vdW-DF2. Only bare C atoms and chains become graphite, so any other fragments can jam the face, and delay that by over 100 K.", "rev-vdW-DF2": 673.0, "r²SCAN+rVV10": 723.0, "optB88-vdW": 648.0, "RPBE": 923.0}]}, {"quantity": "the width of the film's window of self-limited growth up to 400 °C, in K (25 for each temperature in it)", "methods_and_checks": ["Our own mean-field simulations of thermal ALD on one face of the film, every 25 °C from 50 to 650 °C, with rate constants from plane-wave DFT: rev-vdW-DF2's structures and vibrations, and each functional's single points. Doses are 10 Pa of the precursor for 2 s and 100 Pa of each co-reactant for 10 s. optB88-vdW is close kin to rev-vdW-DF2, and RPBE has no dispersion, which can give a molecule a false barrier to landing. The model has only the film's own surface and buries free carbon only where a quantity says so, so it can miss the decomposition that ends a real window. It assumes that by-products never return, so that an uphill cycle can run, that a dose of Si or B limits itself, and that just one layer of a compound film can react in a cycle, and mixes freely. It also assumes that H and a co-reactant's own species don't crowd the precursor's, though in DFT's layers they do. Many windows rest on that, so a note gives rev-vdW-DF2's value with shared crowding where it differs. Each cycle has its own list of steps, whose choice can change a carbon-bearing precursor's growth hundreds of times, and decide whether there is any. A full layer can jam, since a step's products need their whole size in it, which can give a false lack of growth. Growth can be very sensitive to those sizes: making one residue 7% smaller cut one cycle's a hundredfold, and giving fragments that differ only in H their own sizes, in place of one, moved some onsets by over 200 K, in several functionals alike. Growth counts as the film's where it's near its composition, the precursor doesn't go on depositing with its residues, and no one foreign solid stays favoured, with over one atom a nm² of its foreign elements on the face, through all the doses (in unlimited growth, the precursor's) of the last cycle, or of most of the last ones where they swing. One usually is after some dose, so a real film may be impure. Growth doesn't count as self-limited where a longer dose of the precursor, or of a co-reactant with Al or Zn, was found to raise the deposit steeply, to several layers. All four functionals put every checked deposition from a halide, a carbonyl or RuO4 too far uphill, by about half of its enthalpy's mean size, so a lack of growth, or etching, may be false even where they agree. This model missed our pass mark against published processes (70% of each outcome right, and temperatures within 50 K, better than guessing their median and 75% in order). So did an earlier version, whose cases guided its changes. It ran at its own doses, on flat faces, and is fitted to no case, but wasn't built blind to any. Growth counted, self-limited or not, at any temperature that the paper tried, unless one foreign solid stayed favoured. The figures are rev-vdW-DF2's. Its new cases are too few for a pass. Of 6 processes that grew the metal, it grew it in 3, but all of those are just old cases with one more dose. In 6 that grew an oxide or a nitride, it grew no metal, but nothing else either. For 7 precursors, its temperatures of decomposition were a mean 219 K from the published ones (42% of the absolute temperature; +162 K with its sign), or 120 K (23%; +40 K) if their carbon can become graphite, against 85 K for guessing their median. Many of the published ones are only upper bounds, and one is disputed. On the old cases, which are no test of the changes, it grew the metal in 19 of the 24 that did (RPBE in 4, and rev-vdW-DF2 in 2 if every adsorbate crowds every other), and wrongly in 3 of the 11 that didn't. It was off by 78 K (16%; +58 K) in 18 lowest reported temperatures of growth, against 47 K for guessing, and by 267 K (50%; +255 K) in 8 of decomposition, or 126 K (24%; +37 K) with graphite, against 86 K. Temperatures outside 50 to 650 °C count as those ends, and without graphite 9 of the 15 precursors didn't decompose below 650 °C. Most of the processes that grew the metal burn the ligands of Ru, Rh or Ir, and none confirms the model's growth from a chloride, or of a silicide or an aluminide. The model also missed our pass mark on published processes for Co, Cu, Ni, Pt, W and four nitrides, with no silicide or aluminide among them. They were listed beforehand, but the model was then changed after runs on closely related cycles, and a few weren't calculated. In rev-vdW-DF2 it grew the metal in 13 of 15 that did (7 if every adsorbate crowds every other, and 4 in RPBE), though two of those were only a Cu precursor's own decomposition. The count stayed at 13 until more of nitrogen's steps were added, which made it 14, but that came after these results had been seen, so the gain is no test. It grew the metal in just 2 of 12 more that had been set aside as poorer tests. It grew a conducting nitride in 2 of 10 that did, and only from 450 °C. Of 28 that gave an oxide, another nitride or nothing, it wrongly grew the conductor in 11 (4 with that crowding), and nothing in 14. With O₂ or O₃ as the only co-reactant, all 12 processes of Co, Cu, Ni and W really gave oxides, but it gave the metal in 7. It was off by a mean 122 K (23% of the absolute temperature; +89 K with its sign) in 11 lowest reported temperatures of growth, most of all on the nitrides, against 79 K for guessing their median. In 11 temperatures of decomposition, many only bounds and none on Cu or Ni, it was off by 264 K (51%; +264 K), or 135 K (26%; +84 K) with graphite, against 66 K. Those figures count as 650 °C the 2 that didn't grow below that, and the 7 that didn't decompose (1 with graphite)."], "members": [{"member": "Co(CH2CHCH2)(CO)3", "note": "Any metal from the precursor by itself grows at this compound face's rates, though it would soon cover the face, so such growth may be false. The precursor's carbon has no sink in the model's main runs, so any that stays shuts the face, and limits the growth by assumption. A lack of deposition by the precursor alone, or a window's upper end, is therefore no sign that it's stable. In the other limit, if its carbon can also become graphite with no barrier, which may be too easy, the precursor alone first goes on depositing at 200 °C in rev-vdW-DF2. Only bare C atoms and chains become graphite, so any other fragments can jam the face, and delay that by over 100 K. Growth counts as self-limited at 375 to 525 °C in RPBE, though it's unlimited at a lower temperature. Only thresholds tell the two apart, so it may still rise in step with the dose. ", "rev-vdW-DF2": 0.0, "r²SCAN+rVV10": 0.0, "optB88-vdW": 0.0, "RPBE": 0.0}, {"member": "Co(CO)3(NO)", "note": "Any metal from the precursor by itself grows at this compound face's rates, though it would soon cover the face, so such growth may be false. The precursor's carbon has no sink in the model's main runs, so any that stays shuts the face, and limits the growth by assumption. A lack of deposition by the precursor alone, or a window's upper end, is therefore no sign that it's stable. In the other limit, if its carbon can also become graphite with no barrier, which may be too easy, the precursor alone first goes on depositing at 200 °C in rev-vdW-DF2. Only bare C atoms and chains become graphite, so any other fragments can jam the face, and delay that by over 100 K. Growth counts as self-limited at 275 to 300 °C in RPBE, though it's unlimited at a lower temperature. Only thresholds tell the two apart, so it may still rise in step with the dose. In rev-vdW-DF2 at 400 °C a dose converts or removes nearly all of the main solid in the one layer within reach, so with a deeper reach it might go on. Near or below the simulated amounts of O*, DFT's layers rebuild the face or react, so their saturation is unsure, and a real face may go on reacting.", "rev-vdW-DF2": 0.0, "r²SCAN+rVV10": 0.0, "optB88-vdW": 0.0, "RPBE": 0.0}, {"member": "Co(Me-amd)2", "note": "Any metal from the precursor by itself grows at this compound face's rates, though it would soon cover the face, so such growth may be false. As the precursor lands, a ligand already lets go of much of its hold on the metal, so its binding includes that, and its first barriers aren't those of the whole molecule. Whether a search finds such a form is partly chance, and can make similar precursors' binding differ by over 2 eV. The precursor's carbon has no sink in the model's main runs, so any that stays shuts the face, and limits the growth by assumption. A lack of deposition by the precursor alone, or a window's upper end, is therefore no sign that it's stable. In the other limit, if its carbon can also become graphite with no barrier, which may be too easy, the precursor alone first goes on depositing at 50 °C in rev-vdW-DF2. Only bare C atoms and chains become graphite, so any other fragments can jam the face, and delay that by over 100 K. Each functional takes free Co(Me-amd)2 at its own lowest spin, with 1 unpaired electron in rev-vdW-DF2, but 3 in r²SCAN+rVV10. On the face they all began from rev-vdW-DF2's spin, so one that favours another may bind it too weakly, by up to several tenths of an eV. In rev-vdW-DF2 at 150 to 200 °C a dose converts or removes nearly all of the main solid in the one layer within reach, so with a deeper reach it might go on.", "rev-vdW-DF2": 0.0, "r²SCAN+rVV10": 0.0, "optB88-vdW": 0.0, "RPBE": 0.0}, {"member": "Co(acac)2", "note": "Any metal from the precursor by itself grows at this compound face's rates, though it would soon cover the face, so such growth may be false. The precursor's carbon has no sink in the model's main runs, so any that stays shuts the face, and limits the growth by assumption. A lack of deposition by the precursor alone, or a window's upper end, is therefore no sign that it's stable. In the other limit, if its carbon can also become graphite with no barrier, which may be too easy, the precursor alone still stops up to 650 °C in rev-vdW-DF2. Other residues, or fragments that don't reach bare C, can still shut the face, so that is no sign of stability either. Each functional takes free Co(acac)2 at its own lowest spin, with 1 unpaired electron in rev-vdW-DF2, but 3 in r²SCAN+rVV10. On the face they all began from rev-vdW-DF2's spin, so one that favours another may bind it too weakly, by up to several tenths of an eV.", "rev-vdW-DF2": 0.0, "r²SCAN+rVV10": 0.0, "optB88-vdW": 0.0, "RPBE": 0.0}, {"member": "Co(acac)3", "note": "The precursor's carbon has no sink in the model's main runs, so any that stays shuts the face, and limits the growth by assumption. A lack of deposition by the precursor alone, or a window's upper end, is therefore no sign that it's stable. In the other limit, if its carbon can also become graphite with no barrier, which may be too easy, the precursor alone first goes on depositing at 325 °C in rev-vdW-DF2. Only bare C atoms and chains become graphite, so any other fragments can jam the face, and delay that by over 100 K.", "rev-vdW-DF2": 0.0, "r²SCAN+rVV10": 0.0, "optB88-vdW": 0.0, "RPBE": 0.0}, {"member": "Co(iPr-amd)2", "note": "Any metal from the precursor by itself grows at this compound face's rates, though it would soon cover the face, so such growth may be false. As the precursor lands, a ligand already lets go of much of its hold on the metal, so its binding includes that, and its first barriers aren't those of the whole molecule. Whether a search finds such a form is partly chance, and can make similar precursors' binding differ by over 2 eV. The precursor's carbon has no sink in the model's main runs, so any that stays shuts the face, and limits the growth by assumption. A lack of deposition by the precursor alone, or a window's upper end, is therefore no sign that it's stable. In the other limit, if its carbon can also become graphite with no barrier, which may be too easy, the precursor alone first goes on depositing at 100 °C in rev-vdW-DF2. Only bare C atoms and chains become graphite, so any other fragments can jam the face, and delay that by over 100 K. Each functional takes free Co(iPr-amd)2 at its own lowest spin, with 1 unpaired electron in rev-vdW-DF2, but 3 in r²SCAN+rVV10 and 3 in RPBE. On the face they all began from rev-vdW-DF2's spin, so one that favours another may bind it too weakly, by up to several tenths of an eV.", "rev-vdW-DF2": 0.0, "r²SCAN+rVV10": 0.0, "optB88-vdW": 0.0, "RPBE": 0.0}, {"member": "Co(iPr-dad)2", "note": "At 525 to 550 °C in optB88-vdW the deposit rises in step with the precursor's dose, though the precursor alone deposits almost nothing. That run has only the shared steps, and may crowd the precursor's own O, N or Si differently, so either result may be false. The precursor's carbon has no sink in the model's main runs, so any that stays shuts the face, and limits the growth by assumption. A lack of deposition by the precursor alone, or a window's upper end, is therefore no sign that it's stable. In the other limit, if its carbon can also become graphite with no barrier, which may be too easy, the precursor alone first goes on depositing at 275 °C in rev-vdW-DF2. Only bare C atoms and chains become graphite, so any other fragments can jam the face, and delay that by over 100 K. Growth counts as self-limited at 575 to 600 °C in optB88-vdW, but may not be saturated, since at up to 100 K less the deposit rises steeply with a longer dose.", "rev-vdW-DF2": 0.0, "r²SCAN+rVV10": 0.0, "optB88-vdW": 0.0, "RPBE": 0.0}, {"member": "Co(tmeda)Cl2", "note": "Any metal from the precursor by itself grows at this compound face's rates, though it would soon cover the face, so such growth may be false. As the precursor lands, a ligand already lets go of much of its hold on the metal, so its binding includes that, and its first barriers aren't those of the whole molecule. Whether a search finds such a form is partly chance, and can make similar precursors' binding differ by over 2 eV. The precursor's carbon has no sink in the model's main runs, so any that stays shuts the face, and limits the growth by assumption. A lack of deposition by the precursor alone, or a window's upper end, is therefore no sign that it's stable. In the other limit, if its carbon can also become graphite with no barrier, which may be too easy, the precursor alone first goes on depositing at 525 °C in rev-vdW-DF2. Only bare C atoms and chains become graphite, so any other fragments can jam the face, and delay that by over 100 K. In rev-vdW-DF2 at 250 to 400 °C a dose converts or removes nearly all of the main solid in the one layer within reach, so with a deeper reach it might go on.", "rev-vdW-DF2": 0.0, "r²SCAN+rVV10": 0.0, "optB88-vdW": 0.0, "RPBE": 0.0}, {"member": "Co2(CO)8", "note": "Any metal from the precursor by itself grows at this compound face's rates, though it would soon cover the face, so such growth may be false. The precursor's carbon has no sink in the model's main runs, so any that stays shuts the face, and limits the growth by assumption. A lack of deposition by the precursor alone, or a window's upper end, is therefore no sign that it's stable. In the other limit, if its carbon can also become graphite with no barrier, which may be too easy, the precursor alone first goes on depositing at 125 °C in rev-vdW-DF2. Only bare C atoms and chains become graphite, so any other fragments can jam the face, and delay that by over 100 K.", "rev-vdW-DF2": 0.0, "r²SCAN+rVV10": 0.0, "optB88-vdW": 0.0, "RPBE": 0.0}, {"member": "CoCl2", "note": "For this halide the functionals may err downhill. rev-vdW-DF2's enthalpy of 1/2 [CoCl2]2(g) → Co(s) + Cl2(g) at 25 °C is 0.99 eV, 40% under ωB97M-V's 1.66 (which uses the metal's measured sublimation), and optB88-vdW's is near it. So their growth, above all by the precursor alone, may be false or begin too cold. Any metal from the precursor by itself grows at this compound face's rates, though it would soon cover the face, so such growth may be false. In rev-vdW-DF2 CoCl2's dose is over 10,000 times its vapour pressure at 50 to 225 °C, so it would probably just condense there. The model doesn't let it, so any growth there may be false. In rev-vdW-DF2 at 225 to 400 °C a dose converts or removes nearly all of the main solid in the one layer within reach, so with a deeper reach it might go on.", "rev-vdW-DF2": 0.0, "r²SCAN+rVV10": 0.0, "optB88-vdW": 0.0, "RPBE": 0.0}, {"member": "CoCp(CO)2", "note": "Any metal from the precursor by itself grows at this compound face's rates, though it would soon cover the face, so such growth may be false. The precursor's carbon has no sink in the model's main runs, so any that stays shuts the face, and limits the growth by assumption. A lack of deposition by the precursor alone, or a window's upper end, is therefore no sign that it's stable. In the other limit, if its carbon can also become graphite with no barrier, which may be too easy, the precursor alone first goes on depositing at 425 °C in rev-vdW-DF2. Only bare C atoms and chains become graphite, so any other fragments can jam the face, and delay that by over 100 K.", "rev-vdW-DF2": 0.0, "r²SCAN+rVV10": 0.0, "optB88-vdW": 0.0, "RPBE": 0.0}, {"member": "CoCp2", "note": "Any metal from the precursor by itself grows at this compound face's rates, though it would soon cover the face, so such growth may be false. The precursor's carbon has no sink in the model's main runs, so any that stays shuts the face, and limits the growth by assumption. A lack of deposition by the precursor alone, or a window's upper end, is therefore no sign that it's stable. In the other limit, if its carbon can also become graphite with no barrier, which may be too easy, the precursor alone first goes on depositing at 400 °C in rev-vdW-DF2. Only bare C atoms and chains become graphite, so any other fragments can jam the face, and delay that by over 100 K.", "rev-vdW-DF2": 0.0, "r²SCAN+rVV10": 0.0, "optB88-vdW": 0.0, "RPBE": 0.0}, {"member": "CoH(PF3)4", "note": "Any metal from the precursor by itself grows at this compound face's rates, though it would soon cover the face, so such growth may be false.", "rev-vdW-DF2": 0.0, "r²SCAN+rVV10": 0.0, "optB88-vdW": 0.0, "RPBE": 0.0}], "agreement": {"margin": 25.0, "all methods but RPBE": {"on_each_member's_sign": {"agree": 0, "disagree": 0, "too_close_to_tell": 13}, "on_each_pair's_order": {"agree": 0, "disagree": 0, "too_close_to_tell": 78}}, "all methods": {"on_each_member's_sign": {"agree": 0, "disagree": 0, "too_close_to_tell": 13}, "on_each_pair's_order": {"agree": 0, "disagree": 0, "too_close_to_tell": 78}}, "r²SCAN+rVV10 against rev-vdW-DF2": {"on_each_member's_sign": {"agree": 0, "disagree": 0, "too_close_to_tell": 13}, "on_each_pair's_order": {"agree": 0, "disagree": 0, "too_close_to_tell": 78}, "mean_difference": 0.0, "mean_absolute_difference_as_percent_of_the_mean_size": null, "mean_absolute_difference_in_changes_between_members_as_percent_of_their_mean_size": null}, "optB88-vdW against rev-vdW-DF2": {"on_each_member's_sign": {"agree": 0, "disagree": 0, "too_close_to_tell": 13}, "on_each_pair's_order": {"agree": 0, "disagree": 0, "too_close_to_tell": 78}, "mean_difference": 0.0, "mean_absolute_difference_as_percent_of_the_mean_size": null, "mean_absolute_difference_in_changes_between_members_as_percent_of_their_mean_size": null}, "RPBE against rev-vdW-DF2": {"on_each_member's_sign": {"agree": 0, "disagree": 0, "too_close_to_tell": 13}, "on_each_pair's_order": {"agree": 0, "disagree": 0, "too_close_to_tell": 78}, "mean_difference": 0.0, "mean_absolute_difference_as_percent_of_the_mean_size": null, "mean_absolute_difference_in_changes_between_members_as_percent_of_their_mean_size": null}}}]}